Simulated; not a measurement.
{"series": "Thermal ALD on Ir(100) with O3 and then H2", "what_changes": "the metal's precursor", "about": "These values are gathered from the members' own records, and the series may have further members that aren't given here. A pair of members is compared in the methods that have both. The methods disagree on it if two put it in opposite orders, each by more than any stated margin, and it's otherwise too close to tell if one is within that margin. Signs are counted likewise. A percentage is null where the mean size is within the margin. Agreement between methods doesn't show that they're right.", "quantities": [{"quantity": "the lowest temperature at which the film grows, limited or not, in K", "methods_and_checks": ["Our own mean-field simulations of thermal ALD on one face of the film, every 25 °C from 50 to 650 °C, with rate constants from plane-wave DFT: rev-vdW-DF2's structures and vibrations, and each functional's single points. Doses are 10 Pa of the precursor for 2 s and 100 Pa of each co-reactant for 10 s. optB88-vdW is close kin to rev-vdW-DF2, and RPBE has no dispersion, which can give a molecule a false barrier to landing. The model has only the film's own surface and buries free carbon only where a quantity says so, so it can miss the decomposition that ends a real window. It assumes that by-products never return, so that an uphill cycle can run, that a dose of Si or B limits itself, and that just one layer of a compound film can react in a cycle, and mixes freely. It also assumes that H and a co-reactant's own species don't crowd the precursor's, though in DFT's layers they do. Many windows rest on that, so a note gives rev-vdW-DF2's value with shared crowding where it differs. Each cycle has its own list of steps, whose choice can change a carbon-bearing precursor's growth hundreds of times, and decide whether there is any. A full layer can jam, since a step's products need their whole size in it, which can give a false lack of growth. Growth can be very sensitive to those sizes: making one residue 7% smaller cut one cycle's a hundredfold, and giving fragments that differ only in H their own sizes, in place of one, moved some onsets by over 200 K, in several functionals alike. Growth counts as the film's where it's near its composition, the precursor doesn't go on depositing with its residues, and no one foreign solid stays favoured, with over one atom a nm² of its foreign elements on the face, through all the doses (in unlimited growth, the precursor's) of the last cycle, or of most of the last ones where they swing. One usually is after some dose, so a real film may be impure. Growth doesn't count as self-limited where a longer dose of the precursor, or of a co-reactant with Al or Zn, was found to raise the deposit steeply, to several layers. All four functionals put every checked deposition from a halide, a carbonyl or RuO4 too far uphill, by about half of its enthalpy's mean size, so a lack of growth, or etching, may be false even where they agree. This model missed our pass mark against published processes (70% of each outcome right, and temperatures within 50 K, better than guessing their median and 75% in order). So did an earlier version, whose cases guided its changes. It ran at its own doses, on flat faces, and is fitted to no case, but wasn't built blind to any. Growth counted, self-limited or not, at any temperature that the paper tried, unless one foreign solid stayed favoured. The figures are rev-vdW-DF2's. Its new cases are too few for a pass. Of 6 processes that grew the metal, it grew it in 3, but all of those are just old cases with one more dose. In 6 that grew an oxide or a nitride, it grew no metal, but nothing else either. For 7 precursors, its temperatures of decomposition were a mean 219 K from the published ones (42% of the absolute temperature; +162 K with its sign), or 120 K (23%; +40 K) if their carbon can become graphite, against 85 K for guessing their median. Many of the published ones are only upper bounds, and one is disputed. On the old cases, which are no test of the changes, it grew the metal in 19 of the 24 that did (RPBE in 4, and rev-vdW-DF2 in 2 if every adsorbate crowds every other), and wrongly in 3 of the 11 that didn't. It was off by 78 K (16%; +58 K) in 18 lowest reported temperatures of growth, against 47 K for guessing, and by 267 K (50%; +255 K) in 8 of decomposition, or 126 K (24%; +37 K) with graphite, against 86 K. Temperatures outside 50 to 650 °C count as those ends, and without graphite 9 of the 15 precursors didn't decompose below 650 °C. Most of the processes that grew the metal burn the ligands of Ru, Rh or Ir, and none confirms the model's growth from a chloride, or of a silicide or an aluminide. The model also missed our pass mark on published processes for Co, Cu, Ni, Pt, W and four nitrides, with no silicide or aluminide among them. They were listed beforehand, but the model was then changed after runs on closely related cycles, and a few weren't calculated. In rev-vdW-DF2 it grew the metal in 13 of 15 that did (7 if every adsorbate crowds every other, and 4 in RPBE), though two of those were only a Cu precursor's own decomposition. The count stayed at 13 until more of nitrogen's steps were added, which made it 14, but that came after these results had been seen, so the gain is no test. It grew the metal in just 2 of 12 more that had been set aside as poorer tests. It grew a conducting nitride in 2 of 10 that did, and only from 450 °C. Of 28 that gave an oxide, another nitride or nothing, it wrongly grew the conductor in 11 (4 with that crowding), and nothing in 14. With O₂ or O₃ as the only co-reactant, all 12 processes of Co, Cu, Ni and W really gave oxides, but it gave the metal in 7. It was off by a mean 122 K (23% of the absolute temperature; +89 K with its sign) in 11 lowest reported temperatures of growth, most of all on the nitrides, against 79 K for guessing their median. In 11 temperatures of decomposition, many only bounds and none on Cu or Ni, it was off by 264 K (51%; +264 K), or 135 K (26%; +84 K) with graphite, against 66 K. Those figures count as 650 °C the 2 that didn't grow below that, and the 7 that didn't decompose (1 with graphite)."], "members": [{"member": "Ir(C2H4)2(acac)", "note": "None up to 923 K in RPBE. With shared crowding, 448 K. The cycles already deposit from 323 K in rev-vdW-DF2 (solid C), and only the favouring of that solid keeps this from counting. How much of it would form wasn't calculated. The model keeps such atoms on top, for another dose to remove, so a real film may be less pure, or that solid. As the precursor lands, a ligand already lets go of much of its hold on the metal, so its binding includes that, and its first barriers aren't those of the whole molecule. Whether a search finds such a form is partly chance, and can make similar precursors' binding differ by over 2 eV. The precursor's carbon has no sink in the model's main runs, so any that stays shuts the face, and limits the growth by assumption. A lack of deposition by the precursor alone, or a window's upper end, is therefore no sign that it's stable. In the other limit, if its carbon can also become graphite with no barrier, which may be too easy, the precursor alone first goes on depositing at 175 °C in rev-vdW-DF2. Only bare C atoms and chains become graphite, so any other fragments can jam the face, and delay that by over 100 K. That rate is an upper bound, and the pressure can be several powers of ten off, so any etching, onset or end of growth there is unsure. At 100 °C in r²SCAN+rVV10 the cycles don't settle, but swing, and their mean is given. Such swings need the model's uniform layer, and may not be real. Up to 400 °C the film is etched as IrO3 in only some functionals (375 to 400 °C in rev-vdW-DF2; 400 °C in optB88-vdW; 50 to 400 °C in RPBE), so that may be their error. At 50 °C that gas's vapour pressure is about 1e-21 Pa in rev-vdW-DF2, 1e-30 Pa in r²SCAN+rVV10, 1e-22 Pa in optB88-vdW and 1e2 Pa in RPBE.", "rev-vdW-DF2": 373.0, "r²SCAN+rVV10": 373.0, "optB88-vdW": 348.0}, {"member": "Ir(C2H4)2Cp", "note": "None up to 923 K in RPBE. Perhaps lower in optB88-vdW. With shared crowding, 323 K. The model keeps such atoms on top, for another dose to remove, so a real film may be less pure, or that solid. The precursor's carbon has no sink in the model's main runs, so any that stays shuts the face, and limits the growth by assumption. A lack of deposition by the precursor alone, or a window's upper end, is therefore no sign that it's stable. In the other limit, if its carbon can also become graphite with no barrier, which may be too easy, the precursor alone first goes on depositing at 250 °C in rev-vdW-DF2. Only bare C atoms and chains become graphite, so any other fragments can jam the face, and delay that by over 100 K. That rate is an upper bound, and the pressure can be several powers of ten off, so any etching, onset or end of growth there is unsure. Up to 400 °C the film is etched as IrO3 in only some functionals (400 °C in rev-vdW-DF2; 400 °C in optB88-vdW; 50 to 400 °C in RPBE), so that may be their error. At 50 °C that gas's vapour pressure is about 1e-21 Pa in rev-vdW-DF2, 1e-30 Pa in r²SCAN+rVV10, 1e-22 Pa in optB88-vdW and 1e2 Pa in RPBE.", "rev-vdW-DF2": 348.0, "r²SCAN+rVV10": 348.0, "optB88-vdW": 323.0}, {"member": "Ir(CH2CHCH2)(CO)3", "note": "None up to 923 K in RPBE. Perhaps lower in rev-vdW-DF2, r²SCAN+rVV10 and optB88-vdW. With shared crowding, 473 K. At 175 °C rev-vdW-DF2 favours solid C after Ir(CH2CHCH2)(CO)3, by 1.33 eV an atom; and IrO2 after O3, by 0.53 eV an atom. The model keeps such atoms on top, for another dose to remove, so a real film may be less pure, or that solid. As the precursor lands, a ligand already lets go of much of its hold on the metal, so its binding includes that, and its first barriers aren't those of the whole molecule. Whether a search finds such a form is partly chance, and can make similar precursors' binding differ by over 2 eV. The precursor's carbon has no sink in the model's main runs, so any that stays shuts the face, and limits the growth by assumption. A lack of deposition by the precursor alone, or a window's upper end, is therefore no sign that it's stable. In the other limit, if its carbon can also become graphite with no barrier, which may be too easy, the precursor alone first goes on depositing at 175 °C in rev-vdW-DF2. Only bare C atoms and chains become graphite, so any other fragments can jam the face, and delay that by over 100 K. That rate is an upper bound, and the pressure can be several powers of ten off, so any etching, onset or end of growth there is unsure. Such swings need the model's uniform layer, and may not be real. Up to 400 °C the film is etched as IrO3 in only some functionals (50 to 400 °C in RPBE), so that may be their error. At 50 °C that gas's vapour pressure is about 1e-21 Pa in rev-vdW-DF2, 1e-30 Pa in r²SCAN+rVV10, 1e-22 Pa in optB88-vdW and 1e2 Pa in RPBE.", "rev-vdW-DF2": 323.0, "r²SCAN+rVV10": 323.0, "optB88-vdW": 323.0}, {"member": "Ir(CH2CHCH2)3", "note": "None up to 923 K in RPBE. With shared crowding, 448 K. The model keeps such atoms on top, for another dose to remove, so a real film may be less pure, or that solid. The precursor's carbon has no sink in the model's main runs, so any that stays shuts the face, and limits the growth by assumption. A lack of deposition by the precursor alone, or a window's upper end, is therefore no sign that it's stable. In the other limit, if its carbon can also become graphite with no barrier, which may be too easy, the precursor alone first goes on depositing at 150 °C in rev-vdW-DF2. Only bare C atoms and chains become graphite, so any other fragments can jam the face, and delay that by over 100 K. That rate is an upper bound, and the pressure can be several powers of ten off, so any etching, onset or end of growth there is unsure. At 100 °C in rev-vdW-DF2; 100 °C in r²SCAN+rVV10 the cycles don't settle, but swing, and their mean is given. Such swings need the model's uniform layer, and may not be real. Up to 400 °C the film is etched as IrO3 in only some functionals (375 to 400 °C in rev-vdW-DF2; 400 °C in optB88-vdW; 50 to 400 °C in RPBE), so that may be their error. At 50 °C that gas's vapour pressure is about 1e-21 Pa in rev-vdW-DF2, 1e-30 Pa in r²SCAN+rVV10, 1e-22 Pa in optB88-vdW and 1e2 Pa in RPBE.", "rev-vdW-DF2": 373.0, "r²SCAN+rVV10": 373.0, "optB88-vdW": 398.0}, {"member": "Ir(CH2CHCHCH2)Cp", "note": "None up to 923 K in RPBE. Perhaps lower in rev-vdW-DF2, r²SCAN+rVV10 and optB88-vdW. With shared crowding, 373 K. At 200 °C rev-vdW-DF2 favours solid C after Ir(CH2CHCHCH2)Cp, by 0.81 eV an atom; and IrO2 after O3, by 0.51 eV an atom. The model keeps such atoms on top, for another dose to remove, so a real film may be less pure, or that solid. The precursor's carbon has no sink in the model's main runs, so any that stays shuts the face, and limits the growth by assumption. A lack of deposition by the precursor alone, or a window's upper end, is therefore no sign that it's stable. Only bare C atoms and chains become graphite, so any other fragments can jam the face, and delay that by over 100 K. That rate is an upper bound, and the pressure can be several powers of ten off, so any etching, onset or end of growth there is unsure. Up to 400 °C the film is etched as IrO3 in only some functionals (400 °C in rev-vdW-DF2; 400 °C in optB88-vdW; 50 to 400 °C in RPBE), so that may be their error. At 50 °C that gas's vapour pressure is about 1e-21 Pa in rev-vdW-DF2, 1e-30 Pa in r²SCAN+rVV10, 1e-22 Pa in optB88-vdW and 1e2 Pa in RPBE.", "rev-vdW-DF2": 323.0, "r²SCAN+rVV10": 323.0, "optB88-vdW": 323.0}, {"member": "Ir(EtCp)(chd)", "note": "None up to 923 K in RPBE. Perhaps lower in rev-vdW-DF2 and optB88-vdW. At 200 °C rev-vdW-DF2 favours solid C after Ir(EtCp)(chd), by 0.35 eV an atom; and IrO2 after O3, by 0.51 eV an atom. The model keeps such atoms on top, for another dose to remove, so a real film may be less pure, or that solid. The precursor's carbon has no sink in the model's main runs, so any that stays shuts the face, and limits the growth by assumption. A lack of deposition by the precursor alone, or a window's upper end, is therefore no sign that it's stable. In the other limit, if its carbon can also become graphite with no barrier, which may be too easy, the precursor alone first goes on depositing at 300 °C in rev-vdW-DF2. Only bare C atoms and chains become graphite, so any other fragments can jam the face, and delay that by over 100 K. That rate is an upper bound, and the pressure can be several powers of ten off, so any etching, onset or end of growth there is unsure. At 200 °C in r²SCAN+rVV10 the cycles don't settle, but swing, and their mean is given. Such swings need the model's uniform layer, and may not be real. Up to 400 °C the film is etched as IrO3 in only some functionals (375 to 400 °C in rev-vdW-DF2; 400 °C in optB88-vdW; 50 to 400 °C in RPBE), so that may be their error. At 50 °C that gas's vapour pressure is about 1e-21 Pa in rev-vdW-DF2, 1e-30 Pa in r²SCAN+rVV10, 1e-22 Pa in optB88-vdW and 1e2 Pa in RPBE.", "rev-vdW-DF2": 323.0, "r²SCAN+rVV10": 448.0, "optB88-vdW": 323.0}, {"member": "Ir(EtCp)(cod)", "note": "None up to 923 K in RPBE. With shared crowding, 523 K. The model keeps such atoms on top, for another dose to remove, so a real film may be less pure, or that solid. The precursor's carbon has no sink in the model's main runs, so any that stays shuts the face, and limits the growth by assumption. A lack of deposition by the precursor alone, or a window's upper end, is therefore no sign that it's stable. Only bare C atoms and chains become graphite, so any other fragments can jam the face, and delay that by over 100 K. That rate is an upper bound, and the pressure can be several powers of ten off, so any etching, onset or end of growth there is unsure. Up to 400 °C the film is etched as IrO3 in only some functionals (375 to 400 °C in rev-vdW-DF2; 400 °C in optB88-vdW; 50 to 400 °C in RPBE), so that may be their error. At 50 °C that gas's vapour pressure is about 1e-21 Pa in rev-vdW-DF2, 1e-30 Pa in r²SCAN+rVV10, 1e-22 Pa in optB88-vdW and 1e2 Pa in RPBE.", "rev-vdW-DF2": 473.0, "r²SCAN+rVV10": 523.0, "optB88-vdW": 498.0}, {"member": "Ir(MeCp)(chd)", "note": "None up to 923 K in RPBE. Perhaps lower in optB88-vdW. With shared crowding, 323 K. At 250 °C rev-vdW-DF2 favours solid C after Ir(MeCp)(chd), by 0.97 eV an atom; and IrO2 after O3, by 0.47 eV an atom. The model keeps such atoms on top, for another dose to remove, so a real film may be less pure, or that solid. As the precursor lands, a ligand already lets go of much of its hold on the metal, so its binding includes that, and its first barriers aren't those of the whole molecule. Whether a search finds such a form is partly chance, and can make similar precursors' binding differ by over 2 eV. The precursor's carbon has no sink in the model's main runs, so any that stays shuts the face, and limits the growth by assumption. A lack of deposition by the precursor alone, or a window's upper end, is therefore no sign that it's stable. Only bare C atoms and chains become graphite, so any other fragments can jam the face, and delay that by over 100 K. That rate is an upper bound, and the pressure can be several powers of ten off, so any etching, onset or end of growth there is unsure. Up to 400 °C the film is etched as IrO3 in only some functionals (400 °C in rev-vdW-DF2; 50 to 400 °C in RPBE), so that may be their error. At 50 °C that gas's vapour pressure is about 1e-21 Pa in rev-vdW-DF2, 1e-30 Pa in r²SCAN+rVV10, 1e-22 Pa in optB88-vdW and 1e2 Pa in RPBE.", "rev-vdW-DF2": 398.0, "r²SCAN+rVV10": 448.0, "optB88-vdW": 323.0}, {"member": "Ir(MeCp)(cod)", "note": "None up to 923 K in RPBE. The model keeps such atoms on top, for another dose to remove, so a real film may be less pure, or that solid. The precursor's carbon has no sink in the model's main runs, so any that stays shuts the face, and limits the growth by assumption. A lack of deposition by the precursor alone, or a window's upper end, is therefore no sign that it's stable. Only bare C atoms and chains become graphite, so any other fragments can jam the face, and delay that by over 100 K. That rate is an upper bound, and the pressure can be several powers of ten off, so any etching, onset or end of growth there is unsure. Up to 400 °C the film is etched as IrO3 in only some functionals (375 to 400 °C in rev-vdW-DF2; 400 °C in optB88-vdW; 50 to 400 °C in RPBE), so that may be their error. At 50 °C that gas's vapour pressure is about 1e-21 Pa in rev-vdW-DF2, 1e-30 Pa in r²SCAN+rVV10, 1e-22 Pa in optB88-vdW and 1e2 Pa in RPBE.", "rev-vdW-DF2": 473.0, "r²SCAN+rVV10": 523.0, "optB88-vdW": 498.0}, {"member": "Ir(acac)(CO)2", "note": "None up to 923 K in RPBE. Perhaps lower in rev-vdW-DF2 and r²SCAN+rVV10. With shared crowding, 498 K. The model keeps such atoms on top, for another dose to remove, so a real film may be less pure, or that solid. The precursor's carbon has no sink in the model's main runs, so any that stays shuts the face, and limits the growth by assumption. A lack of deposition by the precursor alone, or a window's upper end, is therefore no sign that it's stable. In the other limit, if its carbon can also become graphite with no barrier, which may be too easy, the precursor alone first goes on depositing at 175 °C in rev-vdW-DF2. Only bare C atoms and chains become graphite, so any other fragments can jam the face, and delay that by over 100 K. That rate is an upper bound, and the pressure can be several powers of ten off, so any etching, onset or end of growth there is unsure. Up to 400 °C the film is etched as IrO3 in only some functionals (400 °C in rev-vdW-DF2; 50 to 400 °C in RPBE), so that may be their error. At 50 °C that gas's vapour pressure is about 1e-21 Pa in rev-vdW-DF2, 1e-30 Pa in r²SCAN+rVV10, 1e-22 Pa in optB88-vdW and 1e2 Pa in RPBE.", "rev-vdW-DF2": 323.0, "r²SCAN+rVV10": 323.0, "optB88-vdW": 348.0}, {"member": "Ir(acac)3", "note": "None up to 923 K in RPBE. Perhaps lower in rev-vdW-DF2. With shared crowding, 448 K. At 200 °C rev-vdW-DF2 favours solid C after Ir(acac)3, by 0.67 eV an atom; and IrO2 after O3, by 0.51 eV an atom. The model keeps such atoms on top, for another dose to remove, so a real film may be less pure, or that solid. The precursor's carbon has no sink in the model's main runs, so any that stays shuts the face, and limits the growth by assumption. A lack of deposition by the precursor alone, or a window's upper end, is therefore no sign that it's stable. In the other limit, if its carbon can also become graphite with no barrier, which may be too easy, the precursor alone first goes on depositing at 250 °C in rev-vdW-DF2. Only bare C atoms and chains become graphite, so any other fragments can jam the face, and delay that by over 100 K. That rate is an upper bound, and the pressure can be several powers of ten off, so any etching, onset or end of growth there is unsure. Up to 400 °C the film is etched as IrO3 in only some functionals (375 to 400 °C in rev-vdW-DF2; 400 °C in optB88-vdW; 50 to 400 °C in RPBE), so that may be their error. At 50 °C that gas's vapour pressure is about 1e-21 Pa in rev-vdW-DF2, 1e-30 Pa in r²SCAN+rVV10, 1e-22 Pa in optB88-vdW and 1e2 Pa in RPBE. Near or below the simulated amounts of C*, DFT's layers rebuild the face or react, so their saturation is unsure, and a real face may go on reacting.", "rev-vdW-DF2": 323.0, "r²SCAN+rVV10": 373.0, "optB88-vdW": 348.0}, {"member": "Ir(cod)Cp", "note": "None up to 923 K in RPBE. With shared crowding, 523 K. At 300 °C rev-vdW-DF2 favours solid C after Ir(cod)Cp, by 1.38 eV an atom; and IrO2 after O3, by 0.43 eV an atom. The model keeps such atoms on top, for another dose to remove, so a real film may be less pure, or that solid. The precursor's carbon has no sink in the model's main runs, so any that stays shuts the face, and limits the growth by assumption. A lack of deposition by the precursor alone, or a window's upper end, is therefore no sign that it's stable. In the other limit, if its carbon can also become graphite with no barrier, which may be too easy, the precursor alone first goes on depositing at 300 °C in rev-vdW-DF2. Only bare C atoms and chains become graphite, so any other fragments can jam the face, and delay that by over 100 K. That rate is an upper bound, and the pressure can be several powers of ten off, so any etching, onset or end of growth there is unsure. Up to 400 °C the film is etched as IrO3 in only some functionals (375 to 400 °C in rev-vdW-DF2; 400 °C in optB88-vdW; 50 to 400 °C in RPBE), so that may be their error. At 50 °C that gas's vapour pressure is about 1e-21 Pa in rev-vdW-DF2, 1e-30 Pa in r²SCAN+rVV10, 1e-22 Pa in optB88-vdW and 1e2 Pa in RPBE.", "rev-vdW-DF2": 498.0, "r²SCAN+rVV10": 523.0, "optB88-vdW": 498.0}, {"member": "Ir(hfac)(CO)2", "note": "None up to 923 K in RPBE. Perhaps lower in r²SCAN+rVV10. With shared crowding, 348 K. At 250 °C, in most or all of the last cycles, rev-vdW-DF2 favours solid C after Ir(hfac)(CO)2, by 0.60 eV an atom; and IrO2 after O3, by 0.47 eV an atom. The model keeps such atoms on top, for another dose to remove, so a real film may be less pure, or that solid. The precursor's carbon has no sink in the model's main runs, so any that stays shuts the face, and limits the growth by assumption. A lack of deposition by the precursor alone, or a window's upper end, is therefore no sign that it's stable. In the other limit, if its carbon can also become graphite with no barrier, which may be too easy, the precursor alone still stops up to 650 °C in rev-vdW-DF2. Other residues, or fragments that don't reach bare C, can still shut the face, so that is no sign of stability either. That rate is an upper bound, and the pressure can be several powers of ten off, so any etching, onset or end of growth there is unsure. Such swings need the model's uniform layer, and may not be real. Up to 400 °C the film is etched as IrO3 in only some functionals (400 °C in rev-vdW-DF2; 50 to 400 °C in RPBE), so that may be their error. At 50 °C that gas's vapour pressure is about 1e-21 Pa in rev-vdW-DF2, 1e-30 Pa in r²SCAN+rVV10, 1e-22 Pa in optB88-vdW and 1e2 Pa in RPBE.", "rev-vdW-DF2": 373.0, "r²SCAN+rVV10": 323.0, "optB88-vdW": 373.0}, {"member": "IrCp(CO)2", "note": "None up to 923 K in RPBE. Perhaps lower in rev-vdW-DF2 and optB88-vdW. The model keeps such atoms on top, for another dose to remove, so a real film may be less pure, or that solid. As the precursor lands, a ligand already lets go of much of its hold on the metal, so its binding includes that, and its first barriers aren't those of the whole molecule. Whether a search finds such a form is partly chance, and can make similar precursors' binding differ by over 2 eV. The precursor's carbon has no sink in the model's main runs, so any that stays shuts the face, and limits the growth by assumption. A lack of deposition by the precursor alone, or a window's upper end, is therefore no sign that it's stable. In the other limit, if its carbon can also become graphite with no barrier, which may be too easy, the precursor alone first goes on depositing at 250 °C in rev-vdW-DF2. Only bare C atoms and chains become graphite, so any other fragments can jam the face, and delay that by over 100 K. That rate is an upper bound, and the pressure can be several powers of ten off, so any etching, onset or end of growth there is unsure. Up to 400 °C the film is etched as IrO3 in only some functionals (400 °C in rev-vdW-DF2; 50 to 400 °C in RPBE), so that may be their error. At 50 °C that gas's vapour pressure is about 1e-21 Pa in rev-vdW-DF2, 1e-30 Pa in r²SCAN+rVV10, 1e-22 Pa in optB88-vdW and 1e2 Pa in RPBE.", "rev-vdW-DF2": 323.0, "r²SCAN+rVV10": 348.0, "optB88-vdW": 323.0}], "agreement": {"margin": 25.0, "all methods": {"on_each_member's_sign": {"agree": 14, "disagree": 0}, "on_each_pair's_order": {"agree": 36, "disagree": 6, "too_close_to_tell": 49}}, "r²SCAN+rVV10 against rev-vdW-DF2": {"on_each_member's_sign": {"agree": 14, "disagree": 0}, "on_each_pair's_order": {"agree": 45, "disagree": 4, "too_close_to_tell": 42}, "mean_difference": 23.2, "mean_absolute_difference_as_percent_of_the_mean_size": 8.1, "mean_absolute_difference_in_changes_between_members_as_percent_of_their_mean_size": 63.9}, "optB88-vdW against rev-vdW-DF2": {"on_each_member's_sign": {"agree": 14, "disagree": 0}, "on_each_pair's_order": {"agree": 43, "disagree": 0, "too_close_to_tell": 48}, "mean_difference": 0.0, "mean_absolute_difference_as_percent_of_the_mean_size": 4.8, "mean_absolute_difference_in_changes_between_members_as_percent_of_their_mean_size": 41.8}}}, {"quantity": "the lowest temperature at which the precursor by itself goes on depositing its metal, or a carbide, nitride, oxide or phosphide of it, in K", "methods_and_checks": ["Our own mean-field simulations of thermal ALD on one face of the film, every 25 °C from 50 to 650 °C, with rate constants from plane-wave DFT: rev-vdW-DF2's structures and vibrations, and each functional's single points. Doses are 10 Pa of the precursor for 2 s and 100 Pa of each co-reactant for 10 s. optB88-vdW is close kin to rev-vdW-DF2, and RPBE has no dispersion, which can give a molecule a false barrier to landing. The model has only the film's own surface and buries free carbon only where a quantity says so, so it can miss the decomposition that ends a real window. It assumes that by-products never return, so that an uphill cycle can run, that a dose of Si or B limits itself, and that just one layer of a compound film can react in a cycle, and mixes freely. It also assumes that H and a co-reactant's own species don't crowd the precursor's, though in DFT's layers they do. Many windows rest on that, so a note gives rev-vdW-DF2's value with shared crowding where it differs. Each cycle has its own list of steps, whose choice can change a carbon-bearing precursor's growth hundreds of times, and decide whether there is any. A full layer can jam, since a step's products need their whole size in it, which can give a false lack of growth. Growth can be very sensitive to those sizes: making one residue 7% smaller cut one cycle's a hundredfold, and giving fragments that differ only in H their own sizes, in place of one, moved some onsets by over 200 K, in several functionals alike. Growth counts as the film's where it's near its composition, the precursor doesn't go on depositing with its residues, and no one foreign solid stays favoured, with over one atom a nm² of its foreign elements on the face, through all the doses (in unlimited growth, the precursor's) of the last cycle, or of most of the last ones where they swing. One usually is after some dose, so a real film may be impure. Growth doesn't count as self-limited where a longer dose of the precursor, or of a co-reactant with Al or Zn, was found to raise the deposit steeply, to several layers. All four functionals put every checked deposition from a halide, a carbonyl or RuO4 too far uphill, by about half of its enthalpy's mean size, so a lack of growth, or etching, may be false even where they agree. This model missed our pass mark against published processes (70% of each outcome right, and temperatures within 50 K, better than guessing their median and 75% in order). So did an earlier version, whose cases guided its changes. It ran at its own doses, on flat faces, and is fitted to no case, but wasn't built blind to any. Growth counted, self-limited or not, at any temperature that the paper tried, unless one foreign solid stayed favoured. The figures are rev-vdW-DF2's. Its new cases are too few for a pass. Of 6 processes that grew the metal, it grew it in 3, but all of those are just old cases with one more dose. In 6 that grew an oxide or a nitride, it grew no metal, but nothing else either. For 7 precursors, its temperatures of decomposition were a mean 219 K from the published ones (42% of the absolute temperature; +162 K with its sign), or 120 K (23%; +40 K) if their carbon can become graphite, against 85 K for guessing their median. Many of the published ones are only upper bounds, and one is disputed. On the old cases, which are no test of the changes, it grew the metal in 19 of the 24 that did (RPBE in 4, and rev-vdW-DF2 in 2 if every adsorbate crowds every other), and wrongly in 3 of the 11 that didn't. It was off by 78 K (16%; +58 K) in 18 lowest reported temperatures of growth, against 47 K for guessing, and by 267 K (50%; +255 K) in 8 of decomposition, or 126 K (24%; +37 K) with graphite, against 86 K. Temperatures outside 50 to 650 °C count as those ends, and without graphite 9 of the 15 precursors didn't decompose below 650 °C. Most of the processes that grew the metal burn the ligands of Ru, Rh or Ir, and none confirms the model's growth from a chloride, or of a silicide or an aluminide. The model also missed our pass mark on published processes for Co, Cu, Ni, Pt, W and four nitrides, with no silicide or aluminide among them. They were listed beforehand, but the model was then changed after runs on closely related cycles, and a few weren't calculated. In rev-vdW-DF2 it grew the metal in 13 of 15 that did (7 if every adsorbate crowds every other, and 4 in RPBE), though two of those were only a Cu precursor's own decomposition. The count stayed at 13 until more of nitrogen's steps were added, which made it 14, but that came after these results had been seen, so the gain is no test. It grew the metal in just 2 of 12 more that had been set aside as poorer tests. It grew a conducting nitride in 2 of 10 that did, and only from 450 °C. Of 28 that gave an oxide, another nitride or nothing, it wrongly grew the conductor in 11 (4 with that crowding), and nothing in 14. With O₂ or O₃ as the only co-reactant, all 12 processes of Co, Cu, Ni and W really gave oxides, but it gave the metal in 7. It was off by a mean 122 K (23% of the absolute temperature; +89 K with its sign) in 11 lowest reported temperatures of growth, most of all on the nitrides, against 79 K for guessing their median. In 11 temperatures of decomposition, many only bounds and none on Cu or Ni, it was off by 264 K (51%; +264 K), or 135 K (26%; +84 K) with graphite, against 66 K. Those figures count as 650 °C the 2 that didn't grow below that, and the 7 that didn't decompose (1 with graphite)."], "members": [{"member": "Ir(C2H4)2(acac)", "note": "No temperature can be given in rev-vdW-DF2, r²SCAN+rVV10, optB88-vdW and RPBE. As the precursor lands, a ligand already lets go of much of its hold on the metal, so its binding includes that, and its first barriers aren't those of the whole molecule. Whether a search finds such a form is partly chance, and can make similar precursors' binding differ by over 2 eV. The precursor's carbon has no sink in the model's main runs, so any that stays shuts the face, and limits the growth by assumption. A lack of deposition by the precursor alone, or a window's upper end, is therefore no sign that it's stable. In the other limit, if its carbon can also become graphite with no barrier, which may be too easy, the precursor alone first goes on depositing at 175 °C in rev-vdW-DF2. Only bare C atoms and chains become graphite, so any other fragments can jam the face, and delay that by over 100 K."}, {"member": "Ir(C2H4)2Cp", "note": "No temperature can be given in rev-vdW-DF2, r²SCAN+rVV10, optB88-vdW and RPBE. The precursor's carbon has no sink in the model's main runs, so any that stays shuts the face, and limits the growth by assumption. A lack of deposition by the precursor alone, or a window's upper end, is therefore no sign that it's stable. In the other limit, if its carbon can also become graphite with no barrier, which may be too easy, the precursor alone first goes on depositing at 250 °C in rev-vdW-DF2. Only bare C atoms and chains become graphite, so any other fragments can jam the face, and delay that by over 100 K."}, {"member": "Ir(CH2CHCH2)(CO)3", "note": "No temperature can be given in RPBE. As the precursor lands, a ligand already lets go of much of its hold on the metal, so its binding includes that, and its first barriers aren't those of the whole molecule. Whether a search finds such a form is partly chance, and can make similar precursors' binding differ by over 2 eV. The precursor's carbon has no sink in the model's main runs, so any that stays shuts the face, and limits the growth by assumption. A lack of deposition by the precursor alone, or a window's upper end, is therefore no sign that it's stable. In the other limit, if its carbon can also become graphite with no barrier, which may be too easy, the precursor alone first goes on depositing at 175 °C in rev-vdW-DF2. Only bare C atoms and chains become graphite, so any other fragments can jam the face, and delay that by over 100 K.", "rev-vdW-DF2": 523.0, "r²SCAN+rVV10": 548.0, "optB88-vdW": 473.0}, {"member": "Ir(CH2CHCH2)3", "note": "No temperature can be given in rev-vdW-DF2, r²SCAN+rVV10, optB88-vdW and RPBE. The precursor's carbon has no sink in the model's main runs, so any that stays shuts the face, and limits the growth by assumption. A lack of deposition by the precursor alone, or a window's upper end, is therefore no sign that it's stable. In the other limit, if its carbon can also become graphite with no barrier, which may be too easy, the precursor alone first goes on depositing at 150 °C in rev-vdW-DF2. Only bare C atoms and chains become graphite, so any other fragments can jam the face, and delay that by over 100 K."}, {"member": "Ir(CH2CHCHCH2)Cp", "note": "No temperature can be given in rev-vdW-DF2, r²SCAN+rVV10 and RPBE. With shared crowding, 798 K. The precursor's carbon has no sink in the model's main runs, so any that stays shuts the face, and limits the growth by assumption. A lack of deposition by the precursor alone, or a window's upper end, is therefore no sign that it's stable. Only bare C atoms and chains become graphite, so any other fragments can jam the face, and delay that by over 100 K.", "optB88-vdW": 698.0}, {"member": "Ir(EtCp)(chd)", "note": "No temperature can be given in rev-vdW-DF2, r²SCAN+rVV10, optB88-vdW and RPBE. The precursor's carbon has no sink in the model's main runs, so any that stays shuts the face, and limits the growth by assumption. A lack of deposition by the precursor alone, or a window's upper end, is therefore no sign that it's stable. In the other limit, if its carbon can also become graphite with no barrier, which may be too easy, the precursor alone first goes on depositing at 300 °C in rev-vdW-DF2. Only bare C atoms and chains become graphite, so any other fragments can jam the face, and delay that by over 100 K."}, {"member": "Ir(EtCp)(cod)", "note": "No temperature can be given in rev-vdW-DF2, r²SCAN+rVV10, optB88-vdW and RPBE. The precursor's carbon has no sink in the model's main runs, so any that stays shuts the face, and limits the growth by assumption. A lack of deposition by the precursor alone, or a window's upper end, is therefore no sign that it's stable. Only bare C atoms and chains become graphite, so any other fragments can jam the face, and delay that by over 100 K."}, {"member": "Ir(MeCp)(chd)", "note": "No temperature can be given in rev-vdW-DF2, r²SCAN+rVV10 and RPBE. With shared crowding, 898 K. As the precursor lands, a ligand already lets go of much of its hold on the metal, so its binding includes that, and its first barriers aren't those of the whole molecule. Whether a search finds such a form is partly chance, and can make similar precursors' binding differ by over 2 eV. The precursor's carbon has no sink in the model's main runs, so any that stays shuts the face, and limits the growth by assumption. A lack of deposition by the precursor alone, or a window's upper end, is therefore no sign that it's stable. Only bare C atoms and chains become graphite, so any other fragments can jam the face, and delay that by over 100 K.", "optB88-vdW": 798.0}, {"member": "Ir(MeCp)(cod)", "note": "No temperature can be given in rev-vdW-DF2, r²SCAN+rVV10, optB88-vdW and RPBE. The precursor's carbon has no sink in the model's main runs, so any that stays shuts the face, and limits the growth by assumption. A lack of deposition by the precursor alone, or a window's upper end, is therefore no sign that it's stable. Only bare C atoms and chains become graphite, so any other fragments can jam the face, and delay that by over 100 K."}, {"member": "Ir(acac)(CO)2", "note": "No temperature can be given in rev-vdW-DF2, r²SCAN+rVV10, optB88-vdW and RPBE. The precursor's carbon has no sink in the model's main runs, so any that stays shuts the face, and limits the growth by assumption. A lack of deposition by the precursor alone, or a window's upper end, is therefore no sign that it's stable. In the other limit, if its carbon can also become graphite with no barrier, which may be too easy, the precursor alone first goes on depositing at 175 °C in rev-vdW-DF2. Only bare C atoms and chains become graphite, so any other fragments can jam the face, and delay that by over 100 K."}, {"member": "Ir(acac)3", "note": "No temperature can be given in rev-vdW-DF2, r²SCAN+rVV10, optB88-vdW and RPBE. The precursor's carbon has no sink in the model's main runs, so any that stays shuts the face, and limits the growth by assumption. A lack of deposition by the precursor alone, or a window's upper end, is therefore no sign that it's stable. In the other limit, if its carbon can also become graphite with no barrier, which may be too easy, the precursor alone first goes on depositing at 250 °C in rev-vdW-DF2. Only bare C atoms and chains become graphite, so any other fragments can jam the face, and delay that by over 100 K. Near or below the simulated amounts of C*, DFT's layers rebuild the face or react, so their saturation is unsure, and a real face may go on reacting."}, {"member": "Ir(cod)Cp", "note": "No temperature can be given in rev-vdW-DF2, r²SCAN+rVV10, optB88-vdW and RPBE. The precursor's carbon has no sink in the model's main runs, so any that stays shuts the face, and limits the growth by assumption. A lack of deposition by the precursor alone, or a window's upper end, is therefore no sign that it's stable. In the other limit, if its carbon can also become graphite with no barrier, which may be too easy, the precursor alone first goes on depositing at 300 °C in rev-vdW-DF2. Only bare C atoms and chains become graphite, so any other fragments can jam the face, and delay that by over 100 K."}, {"member": "Ir(hfac)(CO)2", "note": "No temperature can be given in rev-vdW-DF2, r²SCAN+rVV10, optB88-vdW and RPBE. The precursor's carbon has no sink in the model's main runs, so any that stays shuts the face, and limits the growth by assumption. A lack of deposition by the precursor alone, or a window's upper end, is therefore no sign that it's stable. In the other limit, if its carbon can also become graphite with no barrier, which may be too easy, the precursor alone still stops up to 650 °C in rev-vdW-DF2. Other residues, or fragments that don't reach bare C, can still shut the face, so that is no sign of stability either."}, {"member": "IrCp(CO)2", "note": "No temperature can be given in rev-vdW-DF2 and RPBE. With shared crowding, 798 K. As the precursor lands, a ligand already lets go of much of its hold on the metal, so its binding includes that, and its first barriers aren't those of the whole molecule. Whether a search finds such a form is partly chance, and can make similar precursors' binding differ by over 2 eV. The precursor's carbon has no sink in the model's main runs, so any that stays shuts the face, and limits the growth by assumption. A lack of deposition by the precursor alone, or a window's upper end, is therefore no sign that it's stable. In the other limit, if its carbon can also become graphite with no barrier, which may be too easy, the precursor alone first goes on depositing at 250 °C in rev-vdW-DF2. Only bare C atoms and chains become graphite, so any other fragments can jam the face, and delay that by over 100 K.", "r²SCAN+rVV10": 848.0, "optB88-vdW": 773.0}], "agreement": {"margin": 25.0, "all methods": {"on_each_member's_sign": {"agree": 2, "disagree": 0}, "on_each_pair's_order": {"agree": 1, "disagree": 0}}, "r²SCAN+rVV10 against optB88-vdW": {"on_each_member's_sign": {"agree": 2, "disagree": 0}, "on_each_pair's_order": {"agree": 1, "disagree": 0}, "mean_difference": 75.0, "mean_absolute_difference_as_percent_of_the_mean_size": 12.0, "mean_absolute_difference_in_changes_between_members_as_percent_of_their_mean_size": 0.0}}}, {"quantity": "the lowest temperature at which one dose of the precursor by itself leaves a C atom a nm² in broken ligands, in K", "methods_and_checks": ["Our own mean-field simulations of thermal ALD on one face of the film, every 25 °C from 50 to 650 °C, with rate constants from plane-wave DFT: rev-vdW-DF2's structures and vibrations, and each functional's single points. Doses are 10 Pa of the precursor for 2 s and 100 Pa of each co-reactant for 10 s. optB88-vdW is close kin to rev-vdW-DF2, and RPBE has no dispersion, which can give a molecule a false barrier to landing. The model has only the film's own surface and buries free carbon only where a quantity says so, so it can miss the decomposition that ends a real window. It assumes that by-products never return, so that an uphill cycle can run, that a dose of Si or B limits itself, and that just one layer of a compound film can react in a cycle, and mixes freely. It also assumes that H and a co-reactant's own species don't crowd the precursor's, though in DFT's layers they do. Many windows rest on that, so a note gives rev-vdW-DF2's value with shared crowding where it differs. Each cycle has its own list of steps, whose choice can change a carbon-bearing precursor's growth hundreds of times, and decide whether there is any. A full layer can jam, since a step's products need their whole size in it, which can give a false lack of growth. Growth can be very sensitive to those sizes: making one residue 7% smaller cut one cycle's a hundredfold, and giving fragments that differ only in H their own sizes, in place of one, moved some onsets by over 200 K, in several functionals alike. Growth counts as the film's where it's near its composition, the precursor doesn't go on depositing with its residues, and no one foreign solid stays favoured, with over one atom a nm² of its foreign elements on the face, through all the doses (in unlimited growth, the precursor's) of the last cycle, or of most of the last ones where they swing. One usually is after some dose, so a real film may be impure. Growth doesn't count as self-limited where a longer dose of the precursor, or of a co-reactant with Al or Zn, was found to raise the deposit steeply, to several layers. All four functionals put every checked deposition from a halide, a carbonyl or RuO4 too far uphill, by about half of its enthalpy's mean size, so a lack of growth, or etching, may be false even where they agree. This model missed our pass mark against published processes (70% of each outcome right, and temperatures within 50 K, better than guessing their median and 75% in order). So did an earlier version, whose cases guided its changes. It ran at its own doses, on flat faces, and is fitted to no case, but wasn't built blind to any. Growth counted, self-limited or not, at any temperature that the paper tried, unless one foreign solid stayed favoured. The figures are rev-vdW-DF2's. Its new cases are too few for a pass. Of 6 processes that grew the metal, it grew it in 3, but all of those are just old cases with one more dose. In 6 that grew an oxide or a nitride, it grew no metal, but nothing else either. For 7 precursors, its temperatures of decomposition were a mean 219 K from the published ones (42% of the absolute temperature; +162 K with its sign), or 120 K (23%; +40 K) if their carbon can become graphite, against 85 K for guessing their median. Many of the published ones are only upper bounds, and one is disputed. On the old cases, which are no test of the changes, it grew the metal in 19 of the 24 that did (RPBE in 4, and rev-vdW-DF2 in 2 if every adsorbate crowds every other), and wrongly in 3 of the 11 that didn't. It was off by 78 K (16%; +58 K) in 18 lowest reported temperatures of growth, against 47 K for guessing, and by 267 K (50%; +255 K) in 8 of decomposition, or 126 K (24%; +37 K) with graphite, against 86 K. Temperatures outside 50 to 650 °C count as those ends, and without graphite 9 of the 15 precursors didn't decompose below 650 °C. Most of the processes that grew the metal burn the ligands of Ru, Rh or Ir, and none confirms the model's growth from a chloride, or of a silicide or an aluminide. The model also missed our pass mark on published processes for Co, Cu, Ni, Pt, W and four nitrides, with no silicide or aluminide among them. They were listed beforehand, but the model was then changed after runs on closely related cycles, and a few weren't calculated. In rev-vdW-DF2 it grew the metal in 13 of 15 that did (7 if every adsorbate crowds every other, and 4 in RPBE), though two of those were only a Cu precursor's own decomposition. The count stayed at 13 until more of nitrogen's steps were added, which made it 14, but that came after these results had been seen, so the gain is no test. It grew the metal in just 2 of 12 more that had been set aside as poorer tests. It grew a conducting nitride in 2 of 10 that did, and only from 450 °C. Of 28 that gave an oxide, another nitride or nothing, it wrongly grew the conductor in 11 (4 with that crowding), and nothing in 14. With O₂ or O₃ as the only co-reactant, all 12 processes of Co, Cu, Ni and W really gave oxides, but it gave the metal in 7. It was off by a mean 122 K (23% of the absolute temperature; +89 K with its sign) in 11 lowest reported temperatures of growth, most of all on the nitrides, against 79 K for guessing their median. In 11 temperatures of decomposition, many only bounds and none on Cu or Ni, it was off by 264 K (51%; +264 K), or 135 K (26%; +84 K) with graphite, against 66 K. Those figures count as 650 °C the 2 that didn't grow below that, and the 7 that didn't decompose (1 with graphite)."], "members": [{"member": "Ir(C2H4)2(acac)", "note": "Perhaps lower in rev-vdW-DF2, r²SCAN+rVV10, optB88-vdW and RPBE. As the precursor lands, a ligand already lets go of much of its hold on the metal, so its binding includes that, and its first barriers aren't those of the whole molecule. Whether a search finds such a form is partly chance, and can make similar precursors' binding differ by over 2 eV. The precursor's carbon has no sink in the model's main runs, so any that stays shuts the face, and limits the growth by assumption. A lack of deposition by the precursor alone, or a window's upper end, is therefore no sign that it's stable. In the other limit, if its carbon can also become graphite with no barrier, which may be too easy, the precursor alone first goes on depositing at 175 °C in rev-vdW-DF2. Only bare C atoms and chains become graphite, so any other fragments can jam the face, and delay that by over 100 K.", "rev-vdW-DF2": 323.0, "r²SCAN+rVV10": 323.0, "optB88-vdW": 323.0, "RPBE": 323.0}, {"member": "Ir(C2H4)2Cp", "note": "None up to 923 K in RPBE. Perhaps lower in rev-vdW-DF2, r²SCAN+rVV10 and optB88-vdW. The precursor's carbon has no sink in the model's main runs, so any that stays shuts the face, and limits the growth by assumption. A lack of deposition by the precursor alone, or a window's upper end, is therefore no sign that it's stable. In the other limit, if its carbon can also become graphite with no barrier, which may be too easy, the precursor alone first goes on depositing at 250 °C in rev-vdW-DF2. Only bare C atoms and chains become graphite, so any other fragments can jam the face, and delay that by over 100 K.", "rev-vdW-DF2": 323.0, "r²SCAN+rVV10": 323.0, "optB88-vdW": 323.0}, {"member": "Ir(CH2CHCH2)(CO)3", "note": "Perhaps lower in rev-vdW-DF2, r²SCAN+rVV10, optB88-vdW and RPBE. As the precursor lands, a ligand already lets go of much of its hold on the metal, so its binding includes that, and its first barriers aren't those of the whole molecule. Whether a search finds such a form is partly chance, and can make similar precursors' binding differ by over 2 eV. The precursor's carbon has no sink in the model's main runs, so any that stays shuts the face, and limits the growth by assumption. A lack of deposition by the precursor alone, or a window's upper end, is therefore no sign that it's stable. In the other limit, if its carbon can also become graphite with no barrier, which may be too easy, the precursor alone first goes on depositing at 175 °C in rev-vdW-DF2. Only bare C atoms and chains become graphite, so any other fragments can jam the face, and delay that by over 100 K.", "rev-vdW-DF2": 323.0, "r²SCAN+rVV10": 323.0, "optB88-vdW": 323.0, "RPBE": 323.0}, {"member": "Ir(CH2CHCH2)3", "note": "Perhaps lower in rev-vdW-DF2, r²SCAN+rVV10 and optB88-vdW. The precursor's carbon has no sink in the model's main runs, so any that stays shuts the face, and limits the growth by assumption. A lack of deposition by the precursor alone, or a window's upper end, is therefore no sign that it's stable. In the other limit, if its carbon can also become graphite with no barrier, which may be too easy, the precursor alone first goes on depositing at 150 °C in rev-vdW-DF2. Only bare C atoms and chains become graphite, so any other fragments can jam the face, and delay that by over 100 K.", "rev-vdW-DF2": 323.0, "r²SCAN+rVV10": 323.0, "optB88-vdW": 323.0, "RPBE": 698.0}, {"member": "Ir(CH2CHCHCH2)Cp", "note": "None up to 923 K in RPBE. Perhaps lower in rev-vdW-DF2, r²SCAN+rVV10 and optB88-vdW. The precursor's carbon has no sink in the model's main runs, so any that stays shuts the face, and limits the growth by assumption. A lack of deposition by the precursor alone, or a window's upper end, is therefore no sign that it's stable. Only bare C atoms and chains become graphite, so any other fragments can jam the face, and delay that by over 100 K.", "rev-vdW-DF2": 323.0, "r²SCAN+rVV10": 323.0, "optB88-vdW": 323.0}, {"member": "Ir(EtCp)(chd)", "note": "None up to 923 K in RPBE. Perhaps lower in rev-vdW-DF2, r²SCAN+rVV10 and optB88-vdW. The precursor's carbon has no sink in the model's main runs, so any that stays shuts the face, and limits the growth by assumption. A lack of deposition by the precursor alone, or a window's upper end, is therefore no sign that it's stable. In the other limit, if its carbon can also become graphite with no barrier, which may be too easy, the precursor alone first goes on depositing at 300 °C in rev-vdW-DF2. Only bare C atoms and chains become graphite, so any other fragments can jam the face, and delay that by over 100 K.", "rev-vdW-DF2": 323.0, "r²SCAN+rVV10": 323.0, "optB88-vdW": 323.0}, {"member": "Ir(EtCp)(cod)", "note": "None up to 923 K in RPBE. Perhaps lower in rev-vdW-DF2, r²SCAN+rVV10 and optB88-vdW. The precursor's carbon has no sink in the model's main runs, so any that stays shuts the face, and limits the growth by assumption. A lack of deposition by the precursor alone, or a window's upper end, is therefore no sign that it's stable. Only bare C atoms and chains become graphite, so any other fragments can jam the face, and delay that by over 100 K.", "rev-vdW-DF2": 323.0, "r²SCAN+rVV10": 323.0, "optB88-vdW": 323.0}, {"member": "Ir(MeCp)(chd)", "note": "Perhaps lower in rev-vdW-DF2, r²SCAN+rVV10, optB88-vdW and RPBE. As the precursor lands, a ligand already lets go of much of its hold on the metal, so its binding includes that, and its first barriers aren't those of the whole molecule. Whether a search finds such a form is partly chance, and can make similar precursors' binding differ by over 2 eV. The precursor's carbon has no sink in the model's main runs, so any that stays shuts the face, and limits the growth by assumption. A lack of deposition by the precursor alone, or a window's upper end, is therefore no sign that it's stable. Only bare C atoms and chains become graphite, so any other fragments can jam the face, and delay that by over 100 K.", "rev-vdW-DF2": 323.0, "r²SCAN+rVV10": 323.0, "optB88-vdW": 323.0, "RPBE": 323.0}, {"member": "Ir(MeCp)(cod)", "note": "None up to 923 K in RPBE. Perhaps lower in rev-vdW-DF2, r²SCAN+rVV10 and optB88-vdW. The precursor's carbon has no sink in the model's main runs, so any that stays shuts the face, and limits the growth by assumption. A lack of deposition by the precursor alone, or a window's upper end, is therefore no sign that it's stable. Only bare C atoms and chains become graphite, so any other fragments can jam the face, and delay that by over 100 K.", "rev-vdW-DF2": 323.0, "r²SCAN+rVV10": 323.0, "optB88-vdW": 323.0}, {"member": "Ir(acac)(CO)2", "note": "Perhaps lower in rev-vdW-DF2, r²SCAN+rVV10, optB88-vdW and RPBE. The precursor's carbon has no sink in the model's main runs, so any that stays shuts the face, and limits the growth by assumption. A lack of deposition by the precursor alone, or a window's upper end, is therefore no sign that it's stable. In the other limit, if its carbon can also become graphite with no barrier, which may be too easy, the precursor alone first goes on depositing at 175 °C in rev-vdW-DF2. Only bare C atoms and chains become graphite, so any other fragments can jam the face, and delay that by over 100 K.", "rev-vdW-DF2": 323.0, "r²SCAN+rVV10": 323.0, "optB88-vdW": 323.0, "RPBE": 323.0}, {"member": "Ir(acac)3", "note": "None up to 923 K in RPBE. Perhaps lower in rev-vdW-DF2, r²SCAN+rVV10 and optB88-vdW. The precursor's carbon has no sink in the model's main runs, so any that stays shuts the face, and limits the growth by assumption. A lack of deposition by the precursor alone, or a window's upper end, is therefore no sign that it's stable. In the other limit, if its carbon can also become graphite with no barrier, which may be too easy, the precursor alone first goes on depositing at 250 °C in rev-vdW-DF2. Only bare C atoms and chains become graphite, so any other fragments can jam the face, and delay that by over 100 K. Near or below the simulated amounts of C*, DFT's layers rebuild the face or react, so their saturation is unsure, and a real face may go on reacting.", "rev-vdW-DF2": 323.0, "r²SCAN+rVV10": 323.0, "optB88-vdW": 323.0}, {"member": "Ir(cod)Cp", "note": "Perhaps lower in rev-vdW-DF2, r²SCAN+rVV10 and optB88-vdW. The precursor's carbon has no sink in the model's main runs, so any that stays shuts the face, and limits the growth by assumption. A lack of deposition by the precursor alone, or a window's upper end, is therefore no sign that it's stable. In the other limit, if its carbon can also become graphite with no barrier, which may be too easy, the precursor alone first goes on depositing at 300 °C in rev-vdW-DF2. Only bare C atoms and chains become graphite, so any other fragments can jam the face, and delay that by over 100 K.", "rev-vdW-DF2": 323.0, "r²SCAN+rVV10": 323.0, "optB88-vdW": 323.0, "RPBE": 773.0}, {"member": "Ir(hfac)(CO)2", "note": "Perhaps lower in rev-vdW-DF2, r²SCAN+rVV10, optB88-vdW and RPBE. The precursor's carbon has no sink in the model's main runs, so any that stays shuts the face, and limits the growth by assumption. A lack of deposition by the precursor alone, or a window's upper end, is therefore no sign that it's stable. In the other limit, if its carbon can also become graphite with no barrier, which may be too easy, the precursor alone still stops up to 650 °C in rev-vdW-DF2. Other residues, or fragments that don't reach bare C, can still shut the face, so that is no sign of stability either.", "rev-vdW-DF2": 323.0, "r²SCAN+rVV10": 323.0, "optB88-vdW": 323.0, "RPBE": 323.0}, {"member": "IrCp(CO)2", "note": "Perhaps lower in rev-vdW-DF2, r²SCAN+rVV10 and optB88-vdW. As the precursor lands, a ligand already lets go of much of its hold on the metal, so its binding includes that, and its first barriers aren't those of the whole molecule. Whether a search finds such a form is partly chance, and can make similar precursors' binding differ by over 2 eV. The precursor's carbon has no sink in the model's main runs, so any that stays shuts the face, and limits the growth by assumption. A lack of deposition by the precursor alone, or a window's upper end, is therefore no sign that it's stable. In the other limit, if its carbon can also become graphite with no barrier, which may be too easy, the precursor alone first goes on depositing at 250 °C in rev-vdW-DF2. Only bare C atoms and chains become graphite, so any other fragments can jam the face, and delay that by over 100 K.", "rev-vdW-DF2": 323.0, "r²SCAN+rVV10": 323.0, "optB88-vdW": 323.0, "RPBE": 623.0}], "agreement": {"margin": 25.0, "all methods but RPBE": {"on_each_member's_sign": {"agree": 14, "disagree": 0}, "on_each_pair's_order": {"agree": 0, "disagree": 0, "too_close_to_tell": 91}}, "all methods": {"on_each_member's_sign": {"agree": 14, "disagree": 0}, "on_each_pair's_order": {"agree": 0, "disagree": 0, "too_close_to_tell": 91}}, "r²SCAN+rVV10 against rev-vdW-DF2": {"on_each_member's_sign": {"agree": 14, "disagree": 0}, "on_each_pair's_order": {"agree": 0, "disagree": 0, "too_close_to_tell": 91}, "mean_difference": 0.0, "mean_absolute_difference_as_percent_of_the_mean_size": 0.0, "mean_absolute_difference_in_changes_between_members_as_percent_of_their_mean_size": null}, "optB88-vdW against rev-vdW-DF2": {"on_each_member's_sign": {"agree": 14, "disagree": 0}, "on_each_pair's_order": {"agree": 0, "disagree": 0, "too_close_to_tell": 91}, "mean_difference": 0.0, "mean_absolute_difference_as_percent_of_the_mean_size": 0.0, "mean_absolute_difference_in_changes_between_members_as_percent_of_their_mean_size": null}, "RPBE against rev-vdW-DF2": {"on_each_member's_sign": {"agree": 8, "disagree": 0}, "on_each_pair's_order": {"agree": 0, "disagree": 0, "too_close_to_tell": 28}, "mean_difference": 141.0, "mean_absolute_difference_as_percent_of_the_mean_size": 43.5, "mean_absolute_difference_in_changes_between_members_as_percent_of_their_mean_size": null}}}, {"quantity": "the lowest temperature at which the precursor by itself goes on depositing if its carbon can also become graphite with no barrier, in K", "methods_and_checks": ["Our own mean-field simulations of thermal ALD on one face of the film, every 25 °C from 50 to 650 °C, with rate constants from plane-wave DFT: rev-vdW-DF2's structures and vibrations, and each functional's single points. Doses are 10 Pa of the precursor for 2 s and 100 Pa of each co-reactant for 10 s. optB88-vdW is close kin to rev-vdW-DF2, and RPBE has no dispersion, which can give a molecule a false barrier to landing. The model has only the film's own surface and buries free carbon only where a quantity says so, so it can miss the decomposition that ends a real window. It assumes that by-products never return, so that an uphill cycle can run, that a dose of Si or B limits itself, and that just one layer of a compound film can react in a cycle, and mixes freely. It also assumes that H and a co-reactant's own species don't crowd the precursor's, though in DFT's layers they do. Many windows rest on that, so a note gives rev-vdW-DF2's value with shared crowding where it differs. Each cycle has its own list of steps, whose choice can change a carbon-bearing precursor's growth hundreds of times, and decide whether there is any. A full layer can jam, since a step's products need their whole size in it, which can give a false lack of growth. Growth can be very sensitive to those sizes: making one residue 7% smaller cut one cycle's a hundredfold, and giving fragments that differ only in H their own sizes, in place of one, moved some onsets by over 200 K, in several functionals alike. Growth counts as the film's where it's near its composition, the precursor doesn't go on depositing with its residues, and no one foreign solid stays favoured, with over one atom a nm² of its foreign elements on the face, through all the doses (in unlimited growth, the precursor's) of the last cycle, or of most of the last ones where they swing. One usually is after some dose, so a real film may be impure. Growth doesn't count as self-limited where a longer dose of the precursor, or of a co-reactant with Al or Zn, was found to raise the deposit steeply, to several layers. All four functionals put every checked deposition from a halide, a carbonyl or RuO4 too far uphill, by about half of its enthalpy's mean size, so a lack of growth, or etching, may be false even where they agree. This model missed our pass mark against published processes (70% of each outcome right, and temperatures within 50 K, better than guessing their median and 75% in order). So did an earlier version, whose cases guided its changes. It ran at its own doses, on flat faces, and is fitted to no case, but wasn't built blind to any. Growth counted, self-limited or not, at any temperature that the paper tried, unless one foreign solid stayed favoured. The figures are rev-vdW-DF2's. Its new cases are too few for a pass. Of 6 processes that grew the metal, it grew it in 3, but all of those are just old cases with one more dose. In 6 that grew an oxide or a nitride, it grew no metal, but nothing else either. For 7 precursors, its temperatures of decomposition were a mean 219 K from the published ones (42% of the absolute temperature; +162 K with its sign), or 120 K (23%; +40 K) if their carbon can become graphite, against 85 K for guessing their median. Many of the published ones are only upper bounds, and one is disputed. On the old cases, which are no test of the changes, it grew the metal in 19 of the 24 that did (RPBE in 4, and rev-vdW-DF2 in 2 if every adsorbate crowds every other), and wrongly in 3 of the 11 that didn't. It was off by 78 K (16%; +58 K) in 18 lowest reported temperatures of growth, against 47 K for guessing, and by 267 K (50%; +255 K) in 8 of decomposition, or 126 K (24%; +37 K) with graphite, against 86 K. Temperatures outside 50 to 650 °C count as those ends, and without graphite 9 of the 15 precursors didn't decompose below 650 °C. Most of the processes that grew the metal burn the ligands of Ru, Rh or Ir, and none confirms the model's growth from a chloride, or of a silicide or an aluminide. The model also missed our pass mark on published processes for Co, Cu, Ni, Pt, W and four nitrides, with no silicide or aluminide among them. They were listed beforehand, but the model was then changed after runs on closely related cycles, and a few weren't calculated. In rev-vdW-DF2 it grew the metal in 13 of 15 that did (7 if every adsorbate crowds every other, and 4 in RPBE), though two of those were only a Cu precursor's own decomposition. The count stayed at 13 until more of nitrogen's steps were added, which made it 14, but that came after these results had been seen, so the gain is no test. It grew the metal in just 2 of 12 more that had been set aside as poorer tests. It grew a conducting nitride in 2 of 10 that did, and only from 450 °C. Of 28 that gave an oxide, another nitride or nothing, it wrongly grew the conductor in 11 (4 with that crowding), and nothing in 14. With O₂ or O₃ as the only co-reactant, all 12 processes of Co, Cu, Ni and W really gave oxides, but it gave the metal in 7. It was off by a mean 122 K (23% of the absolute temperature; +89 K with its sign) in 11 lowest reported temperatures of growth, most of all on the nitrides, against 79 K for guessing their median. In 11 temperatures of decomposition, many only bounds and none on Cu or Ni, it was off by 264 K (51%; +264 K), or 135 K (26%; +84 K) with graphite, against 66 K. Those figures count as 650 °C the 2 that didn't grow below that, and the 7 that didn't decompose (1 with graphite)."], "members": [{"member": "Ir(C2H4)2(acac)", "note": "No temperature can be given in RPBE. With shared crowding, 473 K. As the precursor lands, a ligand already lets go of much of its hold on the metal, so its binding includes that, and its first barriers aren't those of the whole molecule. Whether a search finds such a form is partly chance, and can make similar precursors' binding differ by over 2 eV. The precursor's carbon has no sink in the model's main runs, so any that stays shuts the face, and limits the growth by assumption. A lack of deposition by the precursor alone, or a window's upper end, is therefore no sign that it's stable. In the other limit, if its carbon can also become graphite with no barrier, which may be too easy, the precursor alone first goes on depositing at 175 °C in rev-vdW-DF2. Only bare C atoms and chains become graphite, so any other fragments can jam the face, and delay that by over 100 K.", "rev-vdW-DF2": 448.0, "r²SCAN+rVV10": 448.0, "optB88-vdW": 448.0}, {"member": "Ir(C2H4)2Cp", "note": "No temperature can be given in RPBE. With shared crowding, 573 K. The precursor's carbon has no sink in the model's main runs, so any that stays shuts the face, and limits the growth by assumption. A lack of deposition by the precursor alone, or a window's upper end, is therefore no sign that it's stable. In the other limit, if its carbon can also become graphite with no barrier, which may be too easy, the precursor alone first goes on depositing at 250 °C in rev-vdW-DF2. Only bare C atoms and chains become graphite, so any other fragments can jam the face, and delay that by over 100 K.", "rev-vdW-DF2": 523.0, "r²SCAN+rVV10": 573.0, "optB88-vdW": 523.0}, {"member": "Ir(CH2CHCH2)(CO)3", "note": "With shared crowding, 498 K. As the precursor lands, a ligand already lets go of much of its hold on the metal, so its binding includes that, and its first barriers aren't those of the whole molecule. Whether a search finds such a form is partly chance, and can make similar precursors' binding differ by over 2 eV. The precursor's carbon has no sink in the model's main runs, so any that stays shuts the face, and limits the growth by assumption. A lack of deposition by the precursor alone, or a window's upper end, is therefore no sign that it's stable. In the other limit, if its carbon can also become graphite with no barrier, which may be too easy, the precursor alone first goes on depositing at 175 °C in rev-vdW-DF2. Only bare C atoms and chains become graphite, so any other fragments can jam the face, and delay that by over 100 K.", "rev-vdW-DF2": 448.0, "r²SCAN+rVV10": 448.0, "optB88-vdW": 448.0, "RPBE": 423.0}, {"member": "Ir(CH2CHCH2)3", "note": "No temperature can be given in RPBE. With shared crowding, 473 K. The precursor's carbon has no sink in the model's main runs, so any that stays shuts the face, and limits the growth by assumption. A lack of deposition by the precursor alone, or a window's upper end, is therefore no sign that it's stable. In the other limit, if its carbon can also become graphite with no barrier, which may be too easy, the precursor alone first goes on depositing at 150 °C in rev-vdW-DF2. Only bare C atoms and chains become graphite, so any other fragments can jam the face, and delay that by over 100 K.", "rev-vdW-DF2": 423.0, "r²SCAN+rVV10": 448.0, "optB88-vdW": 423.0}, {"member": "Ir(CH2CHCHCH2)Cp", "note": "No temperature can be given in RPBE. With shared crowding, 523 K. The precursor's carbon has no sink in the model's main runs, so any that stays shuts the face, and limits the growth by assumption. A lack of deposition by the precursor alone, or a window's upper end, is therefore no sign that it's stable. Only bare C atoms and chains become graphite, so any other fragments can jam the face, and delay that by over 100 K.", "rev-vdW-DF2": 498.0, "optB88-vdW": 523.0}, {"member": "Ir(EtCp)(chd)", "note": "No temperature can be given in RPBE. The precursor's carbon has no sink in the model's main runs, so any that stays shuts the face, and limits the growth by assumption. A lack of deposition by the precursor alone, or a window's upper end, is therefore no sign that it's stable. In the other limit, if its carbon can also become graphite with no barrier, which may be too easy, the precursor alone first goes on depositing at 300 °C in rev-vdW-DF2. Only bare C atoms and chains become graphite, so any other fragments can jam the face, and delay that by over 100 K.", "rev-vdW-DF2": 573.0, "r²SCAN+rVV10": 623.0, "optB88-vdW": 573.0}, {"member": "Ir(EtCp)(cod)", "note": "No temperature can be given in RPBE. With shared crowding, 573 K. The precursor's carbon has no sink in the model's main runs, so any that stays shuts the face, and limits the growth by assumption. A lack of deposition by the precursor alone, or a window's upper end, is therefore no sign that it's stable. Only bare C atoms and chains become graphite, so any other fragments can jam the face, and delay that by over 100 K.", "r²SCAN+rVV10": 623.0}, {"member": "Ir(MeCp)(chd)", "note": "With shared crowding, 573 K. As the precursor lands, a ligand already lets go of much of its hold on the metal, so its binding includes that, and its first barriers aren't those of the whole molecule. Whether a search finds such a form is partly chance, and can make similar precursors' binding differ by over 2 eV. The precursor's carbon has no sink in the model's main runs, so any that stays shuts the face, and limits the growth by assumption. A lack of deposition by the precursor alone, or a window's upper end, is therefore no sign that it's stable. Only bare C atoms and chains become graphite, so any other fragments can jam the face, and delay that by over 100 K.", "optB88-vdW": 573.0, "RPBE": 548.0}, {"member": "Ir(MeCp)(cod)", "note": "No temperature can be given in RPBE. The precursor's carbon has no sink in the model's main runs, so any that stays shuts the face, and limits the growth by assumption. A lack of deposition by the precursor alone, or a window's upper end, is therefore no sign that it's stable. Only bare C atoms and chains become graphite, so any other fragments can jam the face, and delay that by over 100 K.", "r²SCAN+rVV10": 623.0}, {"member": "Ir(acac)(CO)2", "note": "With shared crowding, 473 K. The precursor's carbon has no sink in the model's main runs, so any that stays shuts the face, and limits the growth by assumption. A lack of deposition by the precursor alone, or a window's upper end, is therefore no sign that it's stable. In the other limit, if its carbon can also become graphite with no barrier, which may be too easy, the precursor alone first goes on depositing at 175 °C in rev-vdW-DF2. Only bare C atoms and chains become graphite, so any other fragments can jam the face, and delay that by over 100 K.", "rev-vdW-DF2": 448.0, "r²SCAN+rVV10": 448.0, "optB88-vdW": 473.0, "RPBE": 448.0}, {"member": "Ir(acac)3", "note": "No temperature can be given in RPBE. With shared crowding, 498 K. The precursor's carbon has no sink in the model's main runs, so any that stays shuts the face, and limits the growth by assumption. A lack of deposition by the precursor alone, or a window's upper end, is therefore no sign that it's stable. In the other limit, if its carbon can also become graphite with no barrier, which may be too easy, the precursor alone first goes on depositing at 250 °C in rev-vdW-DF2. Only bare C atoms and chains become graphite, so any other fragments can jam the face, and delay that by over 100 K. Near or below the simulated amounts of C*, DFT's layers rebuild the face or react, so their saturation is unsure, and a real face may go on reacting.", "rev-vdW-DF2": 523.0, "r²SCAN+rVV10": 548.0, "optB88-vdW": 523.0}, {"member": "Ir(cod)Cp", "note": "No temperature can be given in RPBE. The precursor's carbon has no sink in the model's main runs, so any that stays shuts the face, and limits the growth by assumption. A lack of deposition by the precursor alone, or a window's upper end, is therefore no sign that it's stable. In the other limit, if its carbon can also become graphite with no barrier, which may be too easy, the precursor alone first goes on depositing at 300 °C in rev-vdW-DF2. Only bare C atoms and chains become graphite, so any other fragments can jam the face, and delay that by over 100 K.", "rev-vdW-DF2": 573.0, "r²SCAN+rVV10": 573.0}, {"member": "Ir(hfac)(CO)2", "note": "No temperature can be given in rev-vdW-DF2, r²SCAN+rVV10, optB88-vdW and RPBE. The precursor's carbon has no sink in the model's main runs, so any that stays shuts the face, and limits the growth by assumption. A lack of deposition by the precursor alone, or a window's upper end, is therefore no sign that it's stable. In the other limit, if its carbon can also become graphite with no barrier, which may be too easy, the precursor alone still stops up to 650 °C in rev-vdW-DF2. Other residues, or fragments that don't reach bare C, can still shut the face, so that is no sign of stability either."}, {"member": "IrCp(CO)2", "note": "With shared crowding, 573 K. As the precursor lands, a ligand already lets go of much of its hold on the metal, so its binding includes that, and its first barriers aren't those of the whole molecule. Whether a search finds such a form is partly chance, and can make similar precursors' binding differ by over 2 eV. The precursor's carbon has no sink in the model's main runs, so any that stays shuts the face, and limits the growth by assumption. A lack of deposition by the precursor alone, or a window's upper end, is therefore no sign that it's stable. In the other limit, if its carbon can also become graphite with no barrier, which may be too easy, the precursor alone first goes on depositing at 250 °C in rev-vdW-DF2. Only bare C atoms and chains become graphite, so any other fragments can jam the face, and delay that by over 100 K.", "rev-vdW-DF2": 523.0, "r²SCAN+rVV10": 523.0, "optB88-vdW": 623.0}]}, {"quantity": "the width of the film's window of self-limited growth up to 400 °C, in K (25 for each temperature in it)", "methods_and_checks": ["Our own mean-field simulations of thermal ALD on one face of the film, every 25 °C from 50 to 650 °C, with rate constants from plane-wave DFT: rev-vdW-DF2's structures and vibrations, and each functional's single points. Doses are 10 Pa of the precursor for 2 s and 100 Pa of each co-reactant for 10 s. optB88-vdW is close kin to rev-vdW-DF2, and RPBE has no dispersion, which can give a molecule a false barrier to landing. The model has only the film's own surface and buries free carbon only where a quantity says so, so it can miss the decomposition that ends a real window. It assumes that by-products never return, so that an uphill cycle can run, that a dose of Si or B limits itself, and that just one layer of a compound film can react in a cycle, and mixes freely. It also assumes that H and a co-reactant's own species don't crowd the precursor's, though in DFT's layers they do. Many windows rest on that, so a note gives rev-vdW-DF2's value with shared crowding where it differs. Each cycle has its own list of steps, whose choice can change a carbon-bearing precursor's growth hundreds of times, and decide whether there is any. A full layer can jam, since a step's products need their whole size in it, which can give a false lack of growth. Growth can be very sensitive to those sizes: making one residue 7% smaller cut one cycle's a hundredfold, and giving fragments that differ only in H their own sizes, in place of one, moved some onsets by over 200 K, in several functionals alike. Growth counts as the film's where it's near its composition, the precursor doesn't go on depositing with its residues, and no one foreign solid stays favoured, with over one atom a nm² of its foreign elements on the face, through all the doses (in unlimited growth, the precursor's) of the last cycle, or of most of the last ones where they swing. One usually is after some dose, so a real film may be impure. Growth doesn't count as self-limited where a longer dose of the precursor, or of a co-reactant with Al or Zn, was found to raise the deposit steeply, to several layers. All four functionals put every checked deposition from a halide, a carbonyl or RuO4 too far uphill, by about half of its enthalpy's mean size, so a lack of growth, or etching, may be false even where they agree. This model missed our pass mark against published processes (70% of each outcome right, and temperatures within 50 K, better than guessing their median and 75% in order). So did an earlier version, whose cases guided its changes. It ran at its own doses, on flat faces, and is fitted to no case, but wasn't built blind to any. Growth counted, self-limited or not, at any temperature that the paper tried, unless one foreign solid stayed favoured. The figures are rev-vdW-DF2's. Its new cases are too few for a pass. Of 6 processes that grew the metal, it grew it in 3, but all of those are just old cases with one more dose. In 6 that grew an oxide or a nitride, it grew no metal, but nothing else either. For 7 precursors, its temperatures of decomposition were a mean 219 K from the published ones (42% of the absolute temperature; +162 K with its sign), or 120 K (23%; +40 K) if their carbon can become graphite, against 85 K for guessing their median. Many of the published ones are only upper bounds, and one is disputed. On the old cases, which are no test of the changes, it grew the metal in 19 of the 24 that did (RPBE in 4, and rev-vdW-DF2 in 2 if every adsorbate crowds every other), and wrongly in 3 of the 11 that didn't. It was off by 78 K (16%; +58 K) in 18 lowest reported temperatures of growth, against 47 K for guessing, and by 267 K (50%; +255 K) in 8 of decomposition, or 126 K (24%; +37 K) with graphite, against 86 K. Temperatures outside 50 to 650 °C count as those ends, and without graphite 9 of the 15 precursors didn't decompose below 650 °C. Most of the processes that grew the metal burn the ligands of Ru, Rh or Ir, and none confirms the model's growth from a chloride, or of a silicide or an aluminide. The model also missed our pass mark on published processes for Co, Cu, Ni, Pt, W and four nitrides, with no silicide or aluminide among them. They were listed beforehand, but the model was then changed after runs on closely related cycles, and a few weren't calculated. In rev-vdW-DF2 it grew the metal in 13 of 15 that did (7 if every adsorbate crowds every other, and 4 in RPBE), though two of those were only a Cu precursor's own decomposition. The count stayed at 13 until more of nitrogen's steps were added, which made it 14, but that came after these results had been seen, so the gain is no test. It grew the metal in just 2 of 12 more that had been set aside as poorer tests. It grew a conducting nitride in 2 of 10 that did, and only from 450 °C. Of 28 that gave an oxide, another nitride or nothing, it wrongly grew the conductor in 11 (4 with that crowding), and nothing in 14. With O₂ or O₃ as the only co-reactant, all 12 processes of Co, Cu, Ni and W really gave oxides, but it gave the metal in 7. It was off by a mean 122 K (23% of the absolute temperature; +89 K with its sign) in 11 lowest reported temperatures of growth, most of all on the nitrides, against 79 K for guessing their median. In 11 temperatures of decomposition, many only bounds and none on Cu or Ni, it was off by 264 K (51%; +264 K), or 135 K (26%; +84 K) with graphite, against 66 K. Those figures count as 650 °C the 2 that didn't grow below that, and the 7 that didn't decompose (1 with graphite)."], "members": [{"member": "Ir(C2H4)2(acac)", "note": "With shared crowding, 200 K. The precursor's own deposition leaves 75 K of rev-vdW-DF2's window if its carbon can also become graphite with no barrier. The model keeps such atoms on top, for another dose to remove, so a real film may be less pure, or that solid. As the precursor lands, a ligand already lets go of much of its hold on the metal, so its binding includes that, and its first barriers aren't those of the whole molecule. Whether a search finds such a form is partly chance, and can make similar precursors' binding differ by over 2 eV. The precursor's carbon has no sink in the model's main runs, so any that stays shuts the face, and limits the growth by assumption. A lack of deposition by the precursor alone, or a window's upper end, is therefore no sign that it's stable. In the other limit, if its carbon can also become graphite with no barrier, which may be too easy, the precursor alone first goes on depositing at 175 °C in rev-vdW-DF2. Only bare C atoms and chains become graphite, so any other fragments can jam the face, and delay that by over 100 K. That rate is an upper bound, and the pressure can be several powers of ten off, so any etching, onset or end of growth there is unsure. At 100 °C in r²SCAN+rVV10 the cycles don't settle, but swing, and their mean is given. Such swings need the model's uniform layer, and may not be real. Up to 400 °C the film is etched as IrO3 in only some functionals (375 to 400 °C in rev-vdW-DF2; 400 °C in optB88-vdW; 50 to 400 °C in RPBE), so that may be their error. At 50 °C that gas's vapour pressure is about 1e-21 Pa in rev-vdW-DF2, 1e-30 Pa in r²SCAN+rVV10, 1e-22 Pa in optB88-vdW and 1e2 Pa in RPBE.", "RPBE": 0.0}, {"member": "Ir(C2H4)2Cp", "note": "The precursor's own deposition leaves 175 K of rev-vdW-DF2's window if its carbon can also become graphite with no barrier. The model keeps such atoms on top, for another dose to remove, so a real film may be less pure, or that solid. The precursor's carbon has no sink in the model's main runs, so any that stays shuts the face, and limits the growth by assumption. A lack of deposition by the precursor alone, or a window's upper end, is therefore no sign that it's stable. In the other limit, if its carbon can also become graphite with no barrier, which may be too easy, the precursor alone first goes on depositing at 250 °C in rev-vdW-DF2. Only bare C atoms and chains become graphite, so any other fragments can jam the face, and delay that by over 100 K. That rate is an upper bound, and the pressure can be several powers of ten off, so any etching, onset or end of growth there is unsure. Up to 400 °C the film is etched as IrO3 in only some functionals (400 °C in rev-vdW-DF2; 400 °C in optB88-vdW; 50 to 400 °C in RPBE), so that may be their error. At 50 °C that gas's vapour pressure is about 1e-21 Pa in rev-vdW-DF2, 1e-30 Pa in r²SCAN+rVV10, 1e-22 Pa in optB88-vdW and 1e2 Pa in RPBE.", "rev-vdW-DF2": 300.0, "r²SCAN+rVV10": 350.0, "optB88-vdW": 350.0, "RPBE": 0.0}, {"member": "Ir(CH2CHCH2)(CO)3", "note": "With shared crowding, 100 K. The precursor's own deposition leaves 100 K of rev-vdW-DF2's window if its carbon can also become graphite with no barrier. At 175 °C rev-vdW-DF2 favours solid C after Ir(CH2CHCH2)(CO)3, by 1.33 eV an atom; and IrO2 after O3, by 0.53 eV an atom. The model keeps such atoms on top, for another dose to remove, so a real film may be less pure, or that solid. As the precursor lands, a ligand already lets go of much of its hold on the metal, so its binding includes that, and its first barriers aren't those of the whole molecule. Whether a search finds such a form is partly chance, and can make similar precursors' binding differ by over 2 eV. The precursor's carbon has no sink in the model's main runs, so any that stays shuts the face, and limits the growth by assumption. A lack of deposition by the precursor alone, or a window's upper end, is therefore no sign that it's stable. In the other limit, if its carbon can also become graphite with no barrier, which may be too easy, the precursor alone first goes on depositing at 175 °C in rev-vdW-DF2. Only bare C atoms and chains become graphite, so any other fragments can jam the face, and delay that by over 100 K. That rate is an upper bound, and the pressure can be several powers of ten off, so any etching, onset or end of growth there is unsure. Such swings need the model's uniform layer, and may not be real. Up to 400 °C the film is etched as IrO3 in only some functionals (50 to 400 °C in RPBE), so that may be their error. At 50 °C that gas's vapour pressure is about 1e-21 Pa in rev-vdW-DF2, 1e-30 Pa in r²SCAN+rVV10, 1e-22 Pa in optB88-vdW and 1e2 Pa in RPBE.", "RPBE": 0.0}, {"member": "Ir(CH2CHCH2)3", "note": "With shared crowding, 200 K. The precursor's own deposition leaves 75 K of rev-vdW-DF2's window if its carbon can also become graphite with no barrier. The model keeps such atoms on top, for another dose to remove, so a real film may be less pure, or that solid. The precursor's carbon has no sink in the model's main runs, so any that stays shuts the face, and limits the growth by assumption. A lack of deposition by the precursor alone, or a window's upper end, is therefore no sign that it's stable. In the other limit, if its carbon can also become graphite with no barrier, which may be too easy, the precursor alone first goes on depositing at 150 °C in rev-vdW-DF2. Only bare C atoms and chains become graphite, so any other fragments can jam the face, and delay that by over 100 K. That rate is an upper bound, and the pressure can be several powers of ten off, so any etching, onset or end of growth there is unsure. At 100 °C in rev-vdW-DF2; 100 °C in r²SCAN+rVV10 the cycles don't settle, but swing, and their mean is given. Such swings need the model's uniform layer, and may not be real. Up to 400 °C the film is etched as IrO3 in only some functionals (375 to 400 °C in rev-vdW-DF2; 400 °C in optB88-vdW; 50 to 400 °C in RPBE), so that may be their error. At 50 °C that gas's vapour pressure is about 1e-21 Pa in rev-vdW-DF2, 1e-30 Pa in r²SCAN+rVV10, 1e-22 Pa in optB88-vdW and 1e2 Pa in RPBE.", "RPBE": 0.0}, {"member": "Ir(CH2CHCHCH2)Cp", "note": "With shared crowding, 250 K. At 200 °C rev-vdW-DF2 favours solid C after Ir(CH2CHCHCH2)Cp, by 0.81 eV an atom; and IrO2 after O3, by 0.51 eV an atom. The model keeps such atoms on top, for another dose to remove, so a real film may be less pure, or that solid. The precursor's carbon has no sink in the model's main runs, so any that stays shuts the face, and limits the growth by assumption. A lack of deposition by the precursor alone, or a window's upper end, is therefore no sign that it's stable. Only bare C atoms and chains become graphite, so any other fragments can jam the face, and delay that by over 100 K. That rate is an upper bound, and the pressure can be several powers of ten off, so any etching, onset or end of growth there is unsure. Up to 400 °C the film is etched as IrO3 in only some functionals (400 °C in rev-vdW-DF2; 400 °C in optB88-vdW; 50 to 400 °C in RPBE), so that may be their error. At 50 °C that gas's vapour pressure is about 1e-21 Pa in rev-vdW-DF2, 1e-30 Pa in r²SCAN+rVV10, 1e-22 Pa in optB88-vdW and 1e2 Pa in RPBE.", "r²SCAN+rVV10": 375.0, "optB88-vdW": 350.0, "RPBE": 0.0}, {"member": "Ir(EtCp)(chd)", "note": "With shared crowding, 250 K. The precursor's own deposition leaves 250 K of rev-vdW-DF2's window if its carbon can also become graphite with no barrier. At 200 °C rev-vdW-DF2 favours solid C after Ir(EtCp)(chd), by 0.35 eV an atom; and IrO2 after O3, by 0.51 eV an atom. The model keeps such atoms on top, for another dose to remove, so a real film may be less pure, or that solid. The precursor's carbon has no sink in the model's main runs, so any that stays shuts the face, and limits the growth by assumption. A lack of deposition by the precursor alone, or a window's upper end, is therefore no sign that it's stable. In the other limit, if its carbon can also become graphite with no barrier, which may be too easy, the precursor alone first goes on depositing at 300 °C in rev-vdW-DF2. Only bare C atoms and chains become graphite, so any other fragments can jam the face, and delay that by over 100 K. That rate is an upper bound, and the pressure can be several powers of ten off, so any etching, onset or end of growth there is unsure. At 200 °C in r²SCAN+rVV10 the cycles don't settle, but swing, and their mean is given. Such swings need the model's uniform layer, and may not be real. Up to 400 °C the film is etched as IrO3 in only some functionals (375 to 400 °C in rev-vdW-DF2; 400 °C in optB88-vdW; 50 to 400 °C in RPBE), so that may be their error. At 50 °C that gas's vapour pressure is about 1e-21 Pa in rev-vdW-DF2, 1e-30 Pa in r²SCAN+rVV10, 1e-22 Pa in optB88-vdW and 1e2 Pa in RPBE.", "r²SCAN+rVV10": 250.0, "optB88-vdW": 350.0, "RPBE": 0.0}, {"member": "Ir(EtCp)(cod)", "note": "The model keeps such atoms on top, for another dose to remove, so a real film may be less pure, or that solid. The precursor's carbon has no sink in the model's main runs, so any that stays shuts the face, and limits the growth by assumption. A lack of deposition by the precursor alone, or a window's upper end, is therefore no sign that it's stable. Only bare C atoms and chains become graphite, so any other fragments can jam the face, and delay that by over 100 K. That rate is an upper bound, and the pressure can be several powers of ten off, so any etching, onset or end of growth there is unsure. Up to 400 °C the film is etched as IrO3 in only some functionals (375 to 400 °C in rev-vdW-DF2; 400 °C in optB88-vdW; 50 to 400 °C in RPBE), so that may be their error. At 50 °C that gas's vapour pressure is about 1e-21 Pa in rev-vdW-DF2, 1e-30 Pa in r²SCAN+rVV10, 1e-22 Pa in optB88-vdW and 1e2 Pa in RPBE.", "rev-vdW-DF2": 175.0, "r²SCAN+rVV10": 175.0, "optB88-vdW": 175.0, "RPBE": 0.0}, {"member": "Ir(MeCp)(chd)", "note": "The precursor's own deposition leaves 200 K of rev-vdW-DF2's window if its carbon can also become graphite with no barrier. At 250 °C rev-vdW-DF2 favours solid C after Ir(MeCp)(chd), by 0.97 eV an atom; and IrO2 after O3, by 0.47 eV an atom. The model keeps such atoms on top, for another dose to remove, so a real film may be less pure, or that solid. As the precursor lands, a ligand already lets go of much of its hold on the metal, so its binding includes that, and its first barriers aren't those of the whole molecule. Whether a search finds such a form is partly chance, and can make similar precursors' binding differ by over 2 eV. The precursor's carbon has no sink in the model's main runs, so any that stays shuts the face, and limits the growth by assumption. A lack of deposition by the precursor alone, or a window's upper end, is therefore no sign that it's stable. Only bare C atoms and chains become graphite, so any other fragments can jam the face, and delay that by over 100 K. That rate is an upper bound, and the pressure can be several powers of ten off, so any etching, onset or end of growth there is unsure. Up to 400 °C the film is etched as IrO3 in only some functionals (400 °C in rev-vdW-DF2; 50 to 400 °C in RPBE), so that may be their error. At 50 °C that gas's vapour pressure is about 1e-21 Pa in rev-vdW-DF2, 1e-30 Pa in r²SCAN+rVV10, 1e-22 Pa in optB88-vdW and 1e2 Pa in RPBE.", "r²SCAN+rVV10": 250.0, "RPBE": 0.0}, {"member": "Ir(MeCp)(cod)", "note": "With shared crowding, 50 K. The model keeps such atoms on top, for another dose to remove, so a real film may be less pure, or that solid. The precursor's carbon has no sink in the model's main runs, so any that stays shuts the face, and limits the growth by assumption. A lack of deposition by the precursor alone, or a window's upper end, is therefore no sign that it's stable. Only bare C atoms and chains become graphite, so any other fragments can jam the face, and delay that by over 100 K. That rate is an upper bound, and the pressure can be several powers of ten off, so any etching, onset or end of growth there is unsure. Up to 400 °C the film is etched as IrO3 in only some functionals (375 to 400 °C in rev-vdW-DF2; 400 °C in optB88-vdW; 50 to 400 °C in RPBE), so that may be their error. At 50 °C that gas's vapour pressure is about 1e-21 Pa in rev-vdW-DF2, 1e-30 Pa in r²SCAN+rVV10, 1e-22 Pa in optB88-vdW and 1e2 Pa in RPBE.", "rev-vdW-DF2": 175.0, "r²SCAN+rVV10": 175.0, "optB88-vdW": 175.0, "RPBE": 0.0}, {"member": "Ir(acac)(CO)2", "note": "With shared crowding, 175 K. The model keeps such atoms on top, for another dose to remove, so a real film may be less pure, or that solid. The precursor's carbon has no sink in the model's main runs, so any that stays shuts the face, and limits the growth by assumption. A lack of deposition by the precursor alone, or a window's upper end, is therefore no sign that it's stable. In the other limit, if its carbon can also become graphite with no barrier, which may be too easy, the precursor alone first goes on depositing at 175 °C in rev-vdW-DF2. Only bare C atoms and chains become graphite, so any other fragments can jam the face, and delay that by over 100 K. That rate is an upper bound, and the pressure can be several powers of ten off, so any etching, onset or end of growth there is unsure. Up to 400 °C the film is etched as IrO3 in only some functionals (400 °C in rev-vdW-DF2; 50 to 400 °C in RPBE), so that may be their error. At 50 °C that gas's vapour pressure is about 1e-21 Pa in rev-vdW-DF2, 1e-30 Pa in r²SCAN+rVV10, 1e-22 Pa in optB88-vdW and 1e2 Pa in RPBE.", "rev-vdW-DF2": 350.0, "r²SCAN+rVV10": 375.0, "optB88-vdW": 350.0, "RPBE": 0.0}, {"member": "Ir(acac)3", "note": "With shared crowding, 200 K. The precursor's own deposition leaves 200 K of rev-vdW-DF2's window if its carbon can also become graphite with no barrier. At 200 °C rev-vdW-DF2 favours solid C after Ir(acac)3, by 0.67 eV an atom; and IrO2 after O3, by 0.51 eV an atom. The model keeps such atoms on top, for another dose to remove, so a real film may be less pure, or that solid. The precursor's carbon has no sink in the model's main runs, so any that stays shuts the face, and limits the growth by assumption. A lack of deposition by the precursor alone, or a window's upper end, is therefore no sign that it's stable. In the other limit, if its carbon can also become graphite with no barrier, which may be too easy, the precursor alone first goes on depositing at 250 °C in rev-vdW-DF2. Only bare C atoms and chains become graphite, so any other fragments can jam the face, and delay that by over 100 K. That rate is an upper bound, and the pressure can be several powers of ten off, so any etching, onset or end of growth there is unsure. Up to 400 °C the film is etched as IrO3 in only some functionals (375 to 400 °C in rev-vdW-DF2; 400 °C in optB88-vdW; 50 to 400 °C in RPBE), so that may be their error. At 50 °C that gas's vapour pressure is about 1e-21 Pa in rev-vdW-DF2, 1e-30 Pa in r²SCAN+rVV10, 1e-22 Pa in optB88-vdW and 1e2 Pa in RPBE. Near or below the simulated amounts of C*, DFT's layers rebuild the face or react, so their saturation is unsure, and a real face may go on reacting.", "optB88-vdW": 300.0, "RPBE": 0.0}, {"member": "Ir(cod)Cp", "note": "With shared crowding, 75 K. The precursor's own deposition leaves 75 K of rev-vdW-DF2's window if its carbon can also become graphite with no barrier. At 300 °C rev-vdW-DF2 favours solid C after Ir(cod)Cp, by 1.38 eV an atom; and IrO2 after O3, by 0.43 eV an atom. The model keeps such atoms on top, for another dose to remove, so a real film may be less pure, or that solid. The precursor's carbon has no sink in the model's main runs, so any that stays shuts the face, and limits the growth by assumption. A lack of deposition by the precursor alone, or a window's upper end, is therefore no sign that it's stable. In the other limit, if its carbon can also become graphite with no barrier, which may be too easy, the precursor alone first goes on depositing at 300 °C in rev-vdW-DF2. Only bare C atoms and chains become graphite, so any other fragments can jam the face, and delay that by over 100 K. That rate is an upper bound, and the pressure can be several powers of ten off, so any etching, onset or end of growth there is unsure. Up to 400 °C the film is etched as IrO3 in only some functionals (375 to 400 °C in rev-vdW-DF2; 400 °C in optB88-vdW; 50 to 400 °C in RPBE), so that may be their error. At 50 °C that gas's vapour pressure is about 1e-21 Pa in rev-vdW-DF2, 1e-30 Pa in r²SCAN+rVV10, 1e-22 Pa in optB88-vdW and 1e2 Pa in RPBE.", "rev-vdW-DF2": 150.0, "r²SCAN+rVV10": 175.0, "optB88-vdW": 175.0, "RPBE": 0.0}, {"member": "Ir(hfac)(CO)2", "note": "At 250 °C, in most or all of the last cycles, rev-vdW-DF2 favours solid C after Ir(hfac)(CO)2, by 0.60 eV an atom; and IrO2 after O3, by 0.47 eV an atom. The model keeps such atoms on top, for another dose to remove, so a real film may be less pure, or that solid. The precursor's carbon has no sink in the model's main runs, so any that stays shuts the face, and limits the growth by assumption. A lack of deposition by the precursor alone, or a window's upper end, is therefore no sign that it's stable. In the other limit, if its carbon can also become graphite with no barrier, which may be too easy, the precursor alone still stops up to 650 °C in rev-vdW-DF2. Other residues, or fragments that don't reach bare C, can still shut the face, so that is no sign of stability either. That rate is an upper bound, and the pressure can be several powers of ten off, so any etching, onset or end of growth there is unsure. Such swings need the model's uniform layer, and may not be real. Up to 400 °C the film is etched as IrO3 in only some functionals (400 °C in rev-vdW-DF2; 50 to 400 °C in RPBE), so that may be their error. At 50 °C that gas's vapour pressure is about 1e-21 Pa in rev-vdW-DF2, 1e-30 Pa in r²SCAN+rVV10, 1e-22 Pa in optB88-vdW and 1e2 Pa in RPBE.", "rev-vdW-DF2": 300.0, "r²SCAN+rVV10": 350.0, "RPBE": 0.0}, {"member": "IrCp(CO)2", "note": "With shared crowding, 250 K. The precursor's own deposition leaves 200 K of rev-vdW-DF2's window if its carbon can also become graphite with no barrier. The model keeps such atoms on top, for another dose to remove, so a real film may be less pure, or that solid. As the precursor lands, a ligand already lets go of much of its hold on the metal, so its binding includes that, and its first barriers aren't those of the whole molecule. Whether a search finds such a form is partly chance, and can make similar precursors' binding differ by over 2 eV. The precursor's carbon has no sink in the model's main runs, so any that stays shuts the face, and limits the growth by assumption. A lack of deposition by the precursor alone, or a window's upper end, is therefore no sign that it's stable. In the other limit, if its carbon can also become graphite with no barrier, which may be too easy, the precursor alone first goes on depositing at 250 °C in rev-vdW-DF2. Only bare C atoms and chains become graphite, so any other fragments can jam the face, and delay that by over 100 K. That rate is an upper bound, and the pressure can be several powers of ten off, so any etching, onset or end of growth there is unsure. Up to 400 °C the film is etched as IrO3 in only some functionals (400 °C in rev-vdW-DF2; 50 to 400 °C in RPBE), so that may be their error. At 50 °C that gas's vapour pressure is about 1e-21 Pa in rev-vdW-DF2, 1e-30 Pa in r²SCAN+rVV10, 1e-22 Pa in optB88-vdW and 1e2 Pa in RPBE.", "rev-vdW-DF2": 350.0, "r²SCAN+rVV10": 350.0, "optB88-vdW": 375.0, "RPBE": 0.0}]}]}